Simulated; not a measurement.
{"material": "R-3m NaHoS₂(0001) on P-42₁m BaS₃(101)", "family": "junctions of semiconductors and insulators", "design": {"substrate": "BaS3", "film": "NaHoS2", "fit": 1}, "method": "One abrupt interface between two stoichiometric slabs in vacuum, at 0 K, with the film strained to the substrate. Indices are on the axes of each space group's standard setting. Each crystal was relaxed beforehand in r²SCAN+rVV10 in VASP. The learned potential PET-MAD ranked its faces and endings, and with D3 chose the arrangement, and but for magnetic metals and some other magnets set the film's thinning and inner displacements and each slab's far face, which DFT holds as they are. r²SCAN+rVV10 in our DFT code (PAW, 480 eV, dipole correction) relaxed up to 6 Å on each side of the interface, and the same atoms of each slab alone, for up to three pairs of endings. The values are those of the pair with the highest work of separation less the cost of its two cuts, which is the potential's less what the bare slabs gain in DFT. Band edges are those of the unstrained bulk crystals in HSE06, plus any spin–orbit shift from r²SCAN in VASP, lined up by the atoms' potentials in each slab's middle, and followed to the interface along any field there.", "check_against_measurements": {"summary": "The valence offsets were compared with published measurements on 103 pairs, whatever face was measured, and the conduction offsets on 40, many of them derived from measured gaps. They were 0.91 and 0.93 eV off (root mean square). Half of the valence offsets were within 0.38 eV, but 19 missed by over 1 eV, and the worst by 3.9 eV. Sorted afterwards, those with a face that is said to be made neutral by a partly filled plane, or with a warning of a field, did no better than predicting no change, and those with a gap of over 6 eV were about 1.2 eV off. The work and the dipole are unchecked. About a fifth of the library was added after this comparison: most of its magnets, ordered alloys and semimetals, every crystal of over 24 atoms, and those with Pr, Nd or a noble gas.", "properties": {"valence offset": {"bar": "missed, with a mean error in a change of 0.92 eV, against a bar of 0.35 and 1.76 for predicting no change", "least_change_taken_as_resolved": "0.95 eV"}, "conduction offset": {"bar": "missed, with a mean error in a change of 0.70 eV, against a bar of 0.35 and 1.42 for predicting no change", "least_change_taken_as_resolved": "0.95 eV"}}}, "known_limit": "Where our DFT code holds a lanthanide's 4f shell in the core, it uses pslibrary's PAW files with an added f projector. That projector was set by agreement with VASP, so a repeat in VASP isn't wholly independent.", "warnings": ["The 4f electrons of Ho are held in the core, as for a trivalent atom, by pslibrary's PAW files with an added f projector that was set by agreement with VASP.", "Nothing tests how far the two crystals would react in time, or whether this interface could be grown. Other faces, endings or oxygen contents can give very different values."], "caution": "Some of these results are doubtful; see the notes after them.", "substrate": {"formula": "BaS3", "space_group": "P-42_1m", "lattice_lengths_A": [6.869, 6.869, 4.164], "face": "(101)", "cells_in_the_ending": 1, "outer_planes_before_relaxing": "S, Ba at 0.6 Å, S₂ at 1.3 Å, S₂ at 1.6 Å", "on_the_relaxed_bare_face": "each element's outermost atom lies at a depth of 0.0 Å for S and 0.8 Å for Ba", "hse06_gap_eV": 2.45, "r2scan_rvv10_gap_without_spin_orbit_coupling_eV": 1.77, "spin_orbit_coupling_included": true, "bare_ionisation_energy_eV": 5.06, "bare_electron_affinity_eV": 2.61}, "film": {"formula": "NaHoS2", "space_group": "R-3m", "lattice_lengths_A": [3.932, 3.932, 19.651], "face": "(0001)", "cells_in_the_ending": 2, "outer_planes_before_relaxing": "Na, S₂ at 1.8 Å", "on_the_relaxed_bare_face": "each element's outermost atom lies at a depth of 0.0 Å for Na, 1.3 Å for S and 2.8 Å for Ho", "note": "The lattice lengths are the unstrained crystal's, and the bare levels the strained film's.", "hse06_gap_eV": 3.11, "r2scan_rvv10_gap_without_spin_orbit_coupling_eV": 2.61, "spin_orbit_coupling_included": true, "bare_ionisation_energy_eV": 3.86, "bare_electron_affinity_eV": 0.75}, "fit": "4 cells of NaHoS₂(0001) on 1 of BaS₃(101), with [1-100] along [010], in 55.2 Å² and 96 atoms; the film is strained by +2.1% and +0.9% in the plane and −1.1% along its normal", "values": {"valence_offset_eV": -0.64, "conduction_offset_eV": 0.02, "work_of_separation_J_per_m2": 0.63, "shortest_distance_across_A": 2.79, "interface_dipole_eV": -1.84, "alignment": "between types I and II, as the two conduction edges are nearly level"}, "standard_errors": {}, "definitions": {"valence_offset_eV": "The film's valence edge less the substrate's.", "conduction_offset_eV": "The film's conduction edge less the substrate's.", "work_of_separation_J_per_m2": "The energy to part the interface into two relaxed slabs, with the film still strained.", "shortest_distance_across_A": "The shortest distance between an atom of the substrate and one of the film.", "interface_dipole_eV": "How far joining raises the film's levels against the substrate's, from where a common vacuum level puts them."}, "search": ["the learned potential PET-MAD, with D3's dispersion, relaxed 32 placings, and has a work of separation of 0.67 J/m² for this one", "BaS₃ ends, before relaxing and in one cell of its face, in S, Ba at 0.6 Å, S₂ at 1.3 Å, S₂ at 1.6 Å", "NaHoS₂(0001) is made neutral by a partly filled outer plane, and ends, before relaxing and in 2 cells of its face, in Na, S₂ at 1.8 Å", "the potential has no spin, and was given Y in place of Ho"], "other_endings": [], "bonding": "shortest distance across 2.79 Å (Na–S, the film's atom first); contacts within 1.17 times their covalent radii and 0.7 Å of both atoms' shortest: Na–S 9.1 per nm² at 2.79–3.11 Å, S–Ba 5.4 per nm² at 3.28–3.46 Å", "structure": {"cell_A": [[6.869, 0.0, 0.0], [0.0, 8.032, 0.0], [0.0, 0.0, 53.76]], "symbols": "S Ba S S S S Ba S S Ba S S S S Ba S S Ba S S S S Ba S S Ba S S S S Ba S S Ba S S S S Ba S S Ba S S S S Ba S Na S S Ho Ho S S Na Na S S Ho Ho S S Na Na S S Ho Ho S S Na Na S S Ho Ho S S Na Na S S Ho Ho S S Na Na S S Ho Ho S S Na", "substrate_atoms": 48, "positions_from_the_learned_potential_A": [[4.63, 2.55, 6.51], [3.44, 7.82, 7.34], [2.29, 4.75, 7.78], [0.06, 7.42, 7.81], [3.5, 3.09, 8.15], [5.66, 5.82, 8.09], [6.81, 2.9, 8.84], [1.19, 7.95, 9.47], [4.67, 0.55, 10.16], [3.42, 5.65, 10.69], [2.19, 2.69, 11.4], [6.86, 5.26, 11.42], [3.41, 1.05, 11.74], [5.64, 3.61, 11.75], [0.0, 0.6, 12.47], [1.23, 5.72, 13.02], [4.67, 6.45, 13.69], [3.43, 3.54, 14.25], [2.2, 0.53, 14.97], [0.0, 3.09, 14.98], [3.43, 6.92, 15.29], [5.64, 1.46, 15.31], [0.0, 6.48, 16.03], [1.23, 3.56, 16.58], [4.67, 4.29, 17.25], [3.43, 1.38, 17.81], [2.2, 6.4, 18.53], [0.0, 0.93, 18.55], [3.43, 4.76, 18.85], [5.64, 7.33, 18.87], [0.0, 4.32, 19.59], [1.23, 1.4, 20.14], [4.67, 2.14, 20.81], [3.43, 7.25, 21.37], [2.16, 4.21, 22.05], [0.0, 6.82, 22.08], [3.4, 2.58, 22.39], [5.61, 5.18, 22.39], [6.83, 2.14, 23.23], [1.24, 7.31, 23.69], [4.76, 7.94, 24.65], [3.33, 5.02, 24.81], [2.19, 2.02, 25.82], [6.82, 4.84, 25.45], [3.53, 0.47, 26.2], [5.62, 3.2, 25.99], [6.78, 0.41, 27.35], [1.11, 5.36, 27.1], [3.41, 2.6, 47.25], [1.15, 2.61, 45.85], [4.55, 0.6, 45.91], [5.74, 2.6, 44.41], [2.26, 0.6, 44.35], [3.45, 2.61, 42.88], [6.83, 0.6, 42.88], [4.56, 0.6, 41.11], [1.13, 2.61, 41.11], [2.28, 0.6, 39.35], [5.71, 2.61, 39.35], [6.85, 0.6, 37.87], [3.42, 2.61, 37.87], [4.56, 0.6, 36.39], [1.12, 2.61, 36.39], [5.71, 2.61, 34.64], [2.27, 0.6, 34.64], [3.41, 2.6, 32.88], [6.85, 0.59, 32.87], [1.11, 2.61, 31.35], [4.55, 0.6, 31.38], [5.7, 2.56, 29.86], [2.22, 0.61, 29.8], [3.46, 2.82, 28.19], [3.41, 6.62, 47.25], [1.15, 6.62, 45.85], [4.55, 4.61, 45.91], [5.74, 6.62, 44.41], [2.26, 4.61, 44.35], [3.45, 6.62, 42.88], [6.83, 4.61, 42.88], [4.56, 4.61, 41.11], [1.13, 6.62, 41.11], [2.28, 4.61, 39.35], [5.71, 6.62, 39.35], [6.85, 4.61, 37.87], [3.42, 6.62, 37.87], [4.56, 4.61, 36.39], [1.12, 6.62, 36.39], [5.71, 6.62, 34.64], [2.27, 4.61, 34.64], [3.41, 6.63, 32.87], [6.86, 4.62, 32.88], [1.11, 6.62, 31.36], [4.59, 4.6, 31.38], [5.66, 6.65, 29.85], [2.31, 4.61, 29.98], [3.32, 6.58, 28.38]], "relaxed_positions_A": [[4.63, 2.55, 6.51], [3.44, 7.82, 7.34], [2.29, 4.75, 7.78], [0.06, 7.42, 7.81], [3.5, 3.09, 8.15], [5.66, 5.82, 8.09], [6.81, 2.9, 8.84], [1.19, 7.95, 9.47], [4.67, 0.55, 10.16], [3.42, 5.65, 10.69], [2.19, 2.69, 11.4], [6.86, 5.26, 11.42], [3.41, 1.05, 11.74], [5.64, 3.61, 11.75], [0.0, 0.6, 12.47], [1.23, 5.72, 13.02], [4.67, 6.45, 13.69], [3.43, 3.54, 14.25], [2.2, 0.53, 14.97], [0.0, 3.09, 14.98], [3.43, 6.92, 15.29], [5.64, 1.46, 15.31], [0.0, 6.48, 16.03], [1.23, 3.56, 16.58], [4.67, 4.29, 17.25], [3.43, 1.38, 17.81], [2.2, 6.4, 18.53], [0.0, 0.93, 18.55], [3.43, 4.76, 18.85], [5.64, 7.33, 18.87], [0.0, 4.32, 19.59], [1.23, 1.4, 20.14], [4.67, 2.14, 20.81], [3.43, 7.25, 21.37], [2.16, 4.21, 22.06], [0.01, 6.83, 22.08], [3.41, 2.58, 22.39], [5.62, 5.19, 22.39], [6.83, 2.13, 23.24], [1.23, 7.3, 23.69], [4.76, 7.94, 24.67], [3.34, 5.01, 24.81], [2.19, 2.04, 25.83], [6.84, 4.84, 25.45], [3.54, 0.49, 26.22], [5.63, 3.21, 26.0], [6.79, 0.43, 27.36], [1.12, 5.38, 27.09], [3.4, 2.6, 47.22], [1.15, 2.6, 45.82], [4.55, 0.59, 45.88], [5.73, 2.6, 44.38], [2.25, 0.59, 44.32], [3.44, 2.6, 42.85], [6.82, 0.6, 42.85], [4.56, 0.6, 41.08], [1.12, 2.6, 41.08], [2.27, 0.6, 39.32], [5.71, 2.6, 39.32], [6.85, 0.6, 37.84], [3.41, 2.6, 37.84], [4.55, 0.6, 36.36], [1.12, 2.6, 36.36], [5.7, 2.6, 34.61], [2.27, 0.6, 34.61], [3.4, 2.59, 32.84], [6.85, 0.59, 32.83], [1.1, 2.61, 31.33], [4.55, 0.61, 31.37], [5.69, 2.56, 29.86], [2.22, 0.61, 29.8], [3.46, 2.83, 28.19], [3.4, 6.62, 47.22], [1.15, 6.62, 45.82], [4.55, 4.61, 45.88], [5.73, 6.62, 44.38], [2.25, 4.61, 44.32], [3.44, 6.62, 42.85], [6.82, 4.61, 42.85], [4.56, 4.61, 41.08], [1.12, 6.62, 41.08], [2.27, 4.61, 39.32], [5.71, 6.62, 39.32], [6.85, 4.61, 37.84], [3.41, 6.62, 37.84], [4.55, 4.61, 36.36], [1.12, 6.62, 36.36], [5.7, 6.62, 34.61], [2.27, 4.61, 34.61], [3.4, 6.63, 32.83], [6.86, 4.62, 32.84], [1.1, 6.62, 31.35], [4.58, 4.6, 31.37], [5.66, 6.65, 29.85], [2.3, 4.61, 29.97], [3.33, 6.58, 28.38]], "largest_force_eV_per_A": 0.013}, "notes_on_the_results": {"warnings": ["NaHoS₂'s bare levels, and so the dipole, are those of its partly filled plane, and may be far from a real surface's. So may the line-up, where the crystals hardly bond."]}, "run_times": ["structure search with the learned potential PET-MAD and D3 (96 atoms): 167 s on 16 vCPUs (AMD EPYC).", "r²SCAN+rVV10 potentials and edges of a bulk crystal in our DFT code, 2 runs (4 to 8 atoms): 4 to 10 s each on 16 vCPUs (AMD EPYC, Intel Xeon).", "HSE06 band edges of a bulk crystal in our DFT code (8 atoms): 15 s on 16 vCPUs (Intel Xeon).", "HSE06 band edges of a bulk crystal in our DFT code (4 atoms): 23 s on 16 vCPUs (Intel Xeon).", "r²SCAN+rVV10 relaxation of a slab in our DFT code, 3 runs (48 to 96 atoms): 37 to 103 s each on 16 vCPUs (AMD EPYC, Intel Xeon).", "r²SCAN+rVV10 single point of a slab in our DFT code, 3 runs (48 to 96 atoms): 31 to 391 s each on 16 vCPUs (AMD EPYC, Intel Xeon)."]}